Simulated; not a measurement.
{"title": "Diffusion of Cu through MoP, as an interstitial", "series": ["Cu in conducting borides, oxides and phosphides, between the sites", "Guests in MoP, between the sites"], "method": "Plane-wave PAW DFT in our DFT code, in a neutral periodic cell of the ideal crystal, of fixed size, at 0 K, with no zero-point energy or spin–orbit coupling. The learned potential PET-OMat-S 1.0 proposed starting structures, and gives none of the values. r²SCAN relaxed them with quicker settings: a 2×2×2 k-mesh, a smearing of 0.2 eV, coarser grids, larger cores for a host's late metals, and plane waves that fade out around 390 eV. r²SCAN's energies are single points at those structures, on a 5×5×5 mesh (interpolated from a coarser one) with that cutoff at 450 eV and a search for lower electronic and magnetic states, and are extrapolated from a smearing of 0.1 eV to none. PBEsol, RPBE and optB86b-vdW gave single points on the coarse mesh, with spin only where r²SCAN has moments and with those structures stretched to each one's own lattice, and take r²SCAN's correction for the mesh. HSE06 did likewise at r²SCAN's lattice, for r²SCAN's lowest form and highest saddle alone, though a hybrid on so coarse a mesh is unreliable in a conductor.", "search": "The potential found 7 forms and tried 25 paths between them. r²SCAN then made 9 relaxations, screened the saddles that could matter by single points, and made 2 climbing-image elastic bands, from bent starts. No saddle's vibrations were calculated. The search lets the guest push out a host atom that stays near, but adds no other defect to the ideal crystal. This is diffusion through the perfect lattice, while in a real film grain boundaries are often much faster.", "definitions": "The migration barrier is the highest saddle of the lowest path found on which the guest can travel without end, over the defect's lowest form. The highest saddle over the guest's own element is the solution energy plus the barrier. The guest comes from face-centred cubic Cu. A relaxation volume is by how much the defect would swell the crystal at a fixed shape (which the bulk modulus also assumes), and directions are on the conventional cell's three axes.", "known_errors": "Interstitials' barriers in compounds haven't been checked against measurements. In tests, a final mesh 1.6 times as dense moved 9 barriers by 0.01 eV on average (0.4% of their size, and 0.03 eV at most), and 21 vacancies' formation energies by 0.03 eV on average (1.4% of their size, and 0.13 eV at most). Cells of twice the size moved 14 barriers by 0.09 eV on average (3.0% of their size, and 0.39 eV at most), and 12 vacancies' formation energies by 0.07 eV on average (2.3% of their size, and 0.29 eV at most). VASP in our DFT code's place moved 7 barriers by 0.01 eV on average (0.3% of their size, and 0.02 eV at most), and 4 vacancies' formation energies by 0.01 eV on average (0.3% of their size, and 0.02 eV at most). The search can miss a lower path or form. Of 53 routes that a test searched again, twice as hard and with other potentials, 4 ended with a saddle or a resting form over 0.1 eV lower, and 2 with one that much higher, by up to 23% of the barrier. ", "host": {"name": "MoP", "structure": "WC type", "space_group": "P-6m2 (187)", "r²SCAN lattice constants, Å": [3.236, 3.236, 3.181], "r²SCAN bulk modulus, GPa": 233, "supercell": "128 sites, at least 12.73 Å from their images", "formation energy, eV per atom": {"r²SCAN": -0.71, "PBEsol": -0.76, "RPBE": -0.63, "optB86b-vdW": -0.69}, "r²SCAN mean Bader charges, e": {"Mo": 0.81, "P": -0.81}, "r²SCAN chemical potentials, in eV from the pure elements'": {"Mo-rich": {"Mo": 0.0, "P": -1.41}, "P-rich": {"Mo": -1.41, "P": 0.0}}}, "values": {"migration barrier, eV": {"r²SCAN": 2.07, "PBEsol": 2.02, "RPBE": 1.88, "optB86b-vdW": 1.92, "HSE06": 2.17}, "solution energy, eV": {"r²SCAN": 3.24, "PBEsol": 3.27, "RPBE": 3.32, "optB86b-vdW": 3.29}, "highest saddle over the guest's own element, eV": {"r²SCAN": 5.31, "PBEsol": 5.29, "RPBE": 5.2, "optB86b-vdW": 5.21}, "directions": "That barrier is for travel along [0 0 1] or any equivalent.", "migration barrier in all three dimensions, eV": {"r²SCAN": 2.71, "PBEsol": 2.56, "RPBE": 2.43, "optB86b-vdW": 2.58}, "agreement": "r²SCAN, PBEsol, RPBE and optB86b-vdW put the migration barrier from 1.88 to 2.07 eV, a spread of 9% of r²SCAN's value."}, "rates": {"about": "Each is log₁₀ of a rate in s⁻¹, as ν exp(−E/kT) with that functional's energy. ν is 3.9 THz, the frequency in a sine-shaped well of the limiting hop's r²SCAN height, length and mass. That leaves out the entropy and the number of equivalent hops, which can add two or more decades, and an error of 0.1 eV is 0.75 decades at 400 °C.", "one interstitial's passages over the highest saddle": {"100 °C": {"r²SCAN": -15.4, "PBEsol": -14.6, "RPBE": -12.8, "optB86b-vdW": -13.3}, "400 °C": {"r²SCAN": -2.9, "PBEsol": -2.5, "RPBE": -1.5, "optB86b-vdW": -1.8}, "800 °C": {"r²SCAN": 2.9, "PBEsol": 3.1, "RPBE": 3.8, "optB86b-vdW": 3.6}}}, "the lowest form, in r²SCAN": {"form": "The guest lies off the sites, 1.87 Å from the nearest.", "guest's nearest atoms' distances, Å": {"P": [2.08, 2.08, 2.08], "Mo": [2.54, 2.54, 2.54, 2.54, 2.54, 2.54]}, "guest's Bader charge, e": -0.3, "guest's Bader volume, Å³": 9.8, "guest's moment, μB": 0.0, "relaxation volume, Å³": 12.9, "atoms around the guest (x y z from it, Å)": "P 0.00 -2.08 0.00; P 1.80 1.04 0.00; P -1.80 1.04 0.00; Mo -1.69 -0.98 1.62; Mo 0.00 1.96 1.62; Mo -1.69 -0.98 -1.62; Mo 0.00 1.96 -1.62; Mo 1.69 -0.98 1.62; Mo 1.69 -0.98 -1.62"}, "the highest saddle, in r²SCAN": {"on a hop in which": "the guest moves 3.18 Å", "guest's nearest atoms' distances, Å": {"Mo": [2.22, 2.22, 2.22], "P": [2.45, 2.45, 2.45, 2.45, 2.46, 2.46]}, "guest's Bader charge, e": 0.01, "guest's Bader volume, Å³": 9.1, "guest's moment, μB": 0.0, "relaxation volume, Å³": 15.3, "atoms around the guest (x y z from it, Å)": "Mo -1.92 -1.11 0.00; Mo 1.93 -1.11 0.00; Mo 0.01 2.22 0.00; P 0.00 -1.89 1.56; P 0.00 -1.89 -1.56; P -1.64 0.95 1.56; P -1.64 0.95 -1.56; P 1.64 0.95 1.56; P 1.64 0.95 -1.56"}, "path": {"about": "Energies here are r²SCAN's with the quicker settings, over form A, which is the lowest with the final ones. These hops can be repeated without end, and each round advances the guest by 3.18 Å along [0 0 1] on average.", "forms": {"A": {"energy, eV": 0.0, "form": "The guest lies off the sites, 1.87 Å from the nearest."}}, "hops": [{"from": "A", "to": "A", "in which": "the guest moves 3.18 Å", "top, eV": 2.01}]}, "run_times": ["r²SCAN relaxation of the perfect supercell, in our DFT code (128 atoms): 72 s on 16 vCPUs (AMD EPYC).", "r²SCAN single points at the full cutoff, on the fine mesh with a search for lower electronic states, and on the coarse mesh, in our DFT code (128 atoms): 1,116 s on 16 vCPUs (Intel Xeon).", "single points in PBEsol, RPBE, optB86b-vdW, in our DFT code, 2 runs (128 to 129 atoms): 131 to 637 s each on 8 vCPUs (AMD EPYC).", "relaxations of a reference crystal or molecule in each functional, in our DFT code, 8 runs (1 to 8 atoms): 5 to 62 s each on 8 vCPUs (AMD EPYC).", "a search for forms and paths with the learned potential PET-OMat-S 1.0, which only proposes structures (129 atoms): 393 s on 8 vCPUs (AMD EPYC).", "a stretch of the search for the lowest path, which is many r²SCAN relaxations and elastic bands, in our DFT code (129 atoms): 1,903 s on 16 vCPUs (AMD EPYC).", "r²SCAN single points at the full cutoff, on the fine mesh with a search for lower electronic states, and on the coarse mesh, in our DFT code, 3 runs (129 atoms): 376 to 426 s each on 32 vCPUs (AMD EPYC).", "single points in HSE06, in our DFT code (129 atoms): 58 s on one H200."]}